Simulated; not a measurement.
{"property": "nucleation of a metal on a surface: a small cluster, flat against heaped", "metal": "Ta", "atoms": 5, "substrate": "monolayer WS₂", "series": ["Ta clusters on monolayer WS₂, by the number of atoms", "Clusters of 5 atoms on monolayer WS₂, by the metal", "Clusters of 5 Ta atoms, by the substrate"], "slab": "It's one free-standing layer. Its cell has 48 atoms.", "method": "Plane-wave PAW DFT, with a dipole correction, a 2×2 k-mesh and 0.03 eV of Gaussian smearing, from which the energies are extrapolated to none. r²SCAN+rVV10 (cutoff 450 eV) chose the structures. PBEsol (420 eV) and rev-vdW-DF2 (420 eV) relaxed those again wherever they give a value, with no wider search. Each of these has its own lattice constant. In the DFT code each final energy had a search for lower electronic states with collinear spins, which doesn't try every magnetic order. There is no spin–orbit, zero-point or thermal term, and no vibrations were calculated. The free atom is in each method's lowest state, which needn't be the real atom's.", "search": "The learned potentials PET-MAD-S v1.6.0 and PET-OMat-S v1.0.0 (with D3) and a third one relaxed 470 random, grown and altered starts, and any that split or came within 4.3 Å of its periodic image was dropped. r²SCAN+rVV10 at 450 eV on a 1×1 k-mesh shifted off Γ began to relax 21 of their low structures, and went on with 6, of which 3 had the full settings. A potential also chose some of the relaxations' steps, but every structure here ends on DFT's own forces (at most 0.06 eV/Å, or 0.08 in the other relaxed methods).", "definitions": "A cluster is heaped if an atom sits on top of others, or stands over 1.2 Å above one and clearly further from the slab, so an upright one counts. Any other is called flat, and can be tilted, puckered or even three-dimensional. Either may be a saddle. One under which a bond of the slab has parted counts apart, as reacted. Reactions, alloying and defects weren't searched for. But for their difference, the energies are of the lower of flat and heaped, and a positive binding is a gain.", "known_errors": "This method missed our own marks against measurements. In r²SCAN+rVV10, dimers' binding on metals had a median error of 47% (0.09 eV; always guessing the measured median gives 34%), too strong in 6 of 14, with the right sign in 10 of 11 changes over 0.1 eV. Lone atoms' binding, nearly all on metals, had a median error of 26% (0.53 eV; always guessing the measured median gives 15%), too strong in 21 of 26, with the right sign in 48 of 62 changes over 0.1 eV. Whether the flat cluster of six is the lower gave the observed wetting in 50 of 59 pairs, and wrongly said 'wets' in 9 and 'does not wet' in 0, while guessing that metals alone are wetted gets 50. No nitride, silica or passivated face was among these. A search of twice the effort from another seed, on 25 random pairs of this sort, ended over 0.1 eV lower for 8 of 129 structures and as much higher for 1 (by at most 1.2 eV, or 11% of that one's binding against free atoms). It found 6 forms that the first hadn't, and missed 3. With a denser mesh (and a metal one layer thicker) or a wider sheet, the binding per atom of 12 clusters of four against free atoms moved by at most 0.09 eV (2%). Heaped less flat moved by at most 0.11 eV (10% of its mean size), but for one case whose new search missed the lowest heap, by 2.0 eV.", "doubts": ["Some of these results are doubtful; see the notes after them."], "note": "Its flat form's atoms differ in height by 0.8 Å, so that form isn't a level layer.", "energies_eV": {"heaped less flat, for the whole cluster (positive if flat is lower)": {"r²SCAN+rVV10": -1.96, "PBEsol": -2.05, "rev-vdW-DF2": -2.04}, "binding per atom, against lone adatoms": {"r²SCAN+rVV10": 2.91}, "binding of the last atom, against a lone adatom": {"r²SCAN+rVV10": 3.56}, "energy per atom over the bulk metal": {"r²SCAN+rVV10": 3.05, "PBEsol": 2.89, "rev-vdW-DF2": 2.81}, "binding per atom, against free atoms": {"r²SCAN+rVV10": 5.26, "PBEsol": 6.05, "rev-vdW-DF2": 5.44}}, "agreement_on_the_sign": {"heaped less flat, for the whole cluster (positive if flat is lower)": "all 3 methods agree", "binding per atom, against lone adatoms": "all 3 methods agree"}, "structures_in_r²SCAN+rVV10": {"surface_cell_ang": [[12.68, 0.0], [6.34, 10.98]], "flat": {"shape": "three-dimensional", "raised_atoms": 0, "distances_between_neighbours_ang": [2.47, 2.53, 2.54, 2.67, 2.67, 2.68, 2.72], "each_atom's_nearest_in_the_slab_ang": ["S 2.38, S 2.43, S 2.59", "S 2.42, S 2.42, S 2.50", "S 2.38", "S 2.51", "S 2.40"], "heights_over_the_clean_slab's_highest_atom_but_H_ang": [1.6, 1.56, 2.28, 2.32, 2.39], "largest_move_of_a_slab_atom_but_H_ang": 0.21, "bader_charge_e": 2.49, "atoms'_Hirshfeld_moments_muB": [0.3, 1.0, 0.2, -0.5, -0.1], "moment_of_the_cell_muB": 1.0, "highest_filled_and_lowest_empty_level_on_the_mesh_from_the_vacuum_eV": [-3.96, -3.72], "binding_within_the_cluster_lifted_off_and_frozen_eV": 18.23, "binding_of_that_frozen_cluster_to_the_slab_eV": 6.09, "distance_to_its_periodic_image_ang": 8.4, "atoms_from_its_middle_ang": ["Ta -2.57 -0.68 -0.43", "Ta 1.82 1.95 -0.47", "Ta -0.57 0.95 0.25", "Ta -0.39 -1.77 0.29", "Ta 1.71 -0.45 0.36"], "nearest_slab_atoms_ang": ["S -1.11 0.38 -1.99", "S 1.94 0.06 -1.98", "S 0.29 3.05 -1.99", "S -2.82 -2.54 -1.99", "S 3.51 3.03 -1.96", "S 0.29 -2.46 -2.03", "S -4.43 0.25 -1.97", "W 1.90 2.08 -3.57", "W -2.81 -0.67 -3.59"]}, "heaped": {"shape": "three-dimensional", "raised_atoms": 2, "distances_between_neighbours_ang": [2.5, 2.57, 2.57, 2.63, 2.63, 2.64, 2.84, 2.84, 3.04], "each_atom's_nearest_in_the_slab_ang": ["S 2.35, S 2.49, S 2.55", "S 3.65", "S 2.31, S 2.48, S 2.49", "S 3.30", "S 2.35, S 2.49, S 2.55"], "heights_over_the_clean_slab's_highest_atom_but_H_ang": [1.64, 3.65, 1.6, 2.89, 1.64], "largest_move_of_a_slab_atom_but_H_ang": 0.11, "bader_charge_e": 2.38, "atoms'_Hirshfeld_moments_muB": [0.0, 0.2, 0.6, -0.2, 0.0], "moment_of_the_cell_muB": 1.0, "highest_filled_and_lowest_empty_level_on_the_mesh_from_the_vacuum_eV": [-3.75, -3.41], "binding_within_the_cluster_lifted_off_and_frozen_eV": 21.07, "binding_of_that_frozen_cluster_to_the_slab_eV": 5.22, "distance_to_its_periodic_image_ang": 9.5, "atoms_from_its_middle_ang": ["Ta -0.50 1.46 -0.65", "Ta -0.38 -0.22 1.37", "Ta -1.82 -1.05 -0.68", "Ta 1.69 0.98 0.61", "Ta 1.02 -1.17 -0.65"], "nearest_slab_atoms_ang": ["S -0.38 -0.22 -2.28", "S -1.97 -3.01 -2.21", "S -3.59 -0.20 -2.21", "S -2.05 2.59 -2.24", "S 1.22 -3.07 -2.24", "S 2.78 -0.26 -2.26", "S 1.16 2.54 -2.25", "W -2.02 -1.16 -3.86", "W -0.43 1.64 -3.88", "W 1.20 -1.20 -3.88"]}}, "lone_adatom": {"binding_against_the_free_atom_eV": {"r²SCAN+rVV10": 2.35}, "in_r²SCAN+rVV10": {"each_atom's_nearest_in_the_slab_ang": ["S 2.39, S 2.39, S 2.39"], "heights_over_the_clean_slab's_highest_atom_but_H_ang": [1.53], "largest_move_of_a_slab_atom_but_H_ang": 0.1, "bader_charge_e": 0.92, "atoms'_Hirshfeld_moments_muB": [2.8], "moment_of_the_cell_muB": 5.0, "highest_filled_and_lowest_empty_level_on_the_mesh_from_the_vacuum_eV": [-4.43, -3.83]}}, "free_atom's_unpaired_electrons": {"r²SCAN+rVV10": 3.0, "PBEsol": 3.0, "rev-vdW-DF2": 3.0, "HSE06+D3(BJ)": 3.0}, "bulk_metal_cohesive_energy_eV": {"r²SCAN+rVV10": 8.31, "PBEsol": 8.93, "rev-vdW-DF2": 8.26}, "clean_slab_in_r²SCAN+rVV10": {"band_edges_from_the_vacuum_on_a_3x3_mesh_through_Gamma_eV": [-5.95, -3.98]}, "other_runs": "Those of the lone adatom, the clean slab and the other references are in this pair's record of two atoms, and each smaller cluster's in its own.", "notes_on_the_results": {"doubts": ["The lone adatom is only metastable. A separate search found one that stretches or opens a bond of the surface, and is more strongly bound by 2.58 eV in r²SCAN+rVV10 (52% of its binding).", "With 2 Ta, a flat structure that was about 0.6 eV lower on the rough settings didn't keep that form as it was relaxed further. So the flat one that is left lies high, and the energies that would rest on it are left out.", "With 2, 3 and 4 Ta a reacted structure lies lower in r²SCAN+rVV10, so the intact ones that the energies use are only metastable.", "The program questioned the state or energy of the heaped cluster of 4 in r²SCAN+rVV10 (unconfirmed_state) and the heaped cluster of 4 in HSE06+D3(BJ) (unconfirmed_state)."]}, "run_times": ["relaxations with a learned potential, and not DFT, 5 runs (53 atoms): 1 to 14 s each on one shared H100.", "search for a cluster's structures on the learned potential PET-MAD-S v1.6.0 (53 atoms): 222 s on 8 vCPUs (Intel Xeon).", "search for a cluster's structures on the learned potential PET-OMat-S v1.0.0 (53 atoms): 228 s on 8 vCPUs (Intel Xeon).", "r²SCAN+rVV10 points of a first look at a cluster, in the DFT code, 12 runs (53 atoms): 133 to 696 s each on 8 vCPUs (AMD EPYC, AMD EPYC 9755, Intel Xeon).", "r²SCAN+rVV10 points of a first look at a cluster (first steps chosen on PET-MAD-S v1.6.0, corrected to them), in the DFT code, 5 runs (53 atoms): 249 to 604 s each on 8 vCPUs (AMD EPYC, AMD EPYC 9755, Intel Xeon).", "r²SCAN+rVV10 points of a first look at a cluster (first steps chosen on PET-OMat-S v1.0.0, corrected to them), in the DFT code, 4 runs (53 atoms): 407 to 662 s each on 8 vCPUs (AMD EPYC, Intel Xeon).", "r²SCAN+rVV10 points that relax a cluster, in the DFT code, 3 runs (53 atoms): 189 to 819 s each on 8 vCPUs (AMD EPYC, Intel Xeon).", "r²SCAN+rVV10 points that relax a cluster (first steps chosen on PET-OMat-S v1.0.0, corrected to them), in the DFT code, 2 runs (53 atoms): 110 to 663 s each on 8 vCPUs (Intel Xeon).", "r²SCAN+rVV10 points that relax a cluster (first steps chosen on PET-MAD-S v1.6.0, corrected to them), in the DFT code (53 atoms): 253 s on 8 vCPUs (Intel Xeon).", "r²SCAN+rVV10 points that relax a cluster, with the search for lower states, in the DFT code (53 atoms): 1,750 s on 16 vCPUs (Intel Xeon).", "r²SCAN+rVV10 points that relax a cluster, with the search for lower states (first steps chosen on PET-OMat-S v1.0.0, corrected to them), in the DFT code, 2 runs (53 atoms): 339 to 469 s each on 16 vCPUs (AMD EPYC).", "PBEsol points that relax a cluster, with the search for lower states, in the DFT code (53 atoms): 735 s on 16 vCPUs (Intel Xeon).", "rev-vdW-DF2 points that relax a cluster, with the search for lower states, in the DFT code (53 atoms): 428 s on 16 vCPUs (Intel Xeon 6975P-C).", "r²SCAN+rVV10 single points of a cluster lifted off its slab, with the search for lower states, in the DFT code, 2 runs (5 atoms): 598 to 1,074 s each on 8 vCPUs (Intel Xeon).", "PBEsol points that relax a cluster, with the search for lower states (first steps chosen on PET-OMat-S v1.0.0, corrected to them), in the DFT code (53 atoms): 145 s on 16 vCPUs (AMD EPYC).", "rev-vdW-DF2 points that relax a cluster, with the search for lower states (first steps chosen on PET-OMat-S v1.0.0, corrected to them), in the DFT code (53 atoms): 455 s on 16 vCPUs (Intel Xeon)."]}